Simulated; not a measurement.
{"property": "binding of a point defect to a dislocation", "host": "Au", "host_structure": "fcc", "dislocation": "1/2⟨110⟩ edge dislocation", "burgers_vector": "1/2⟨110⟩, 2.89 Å long", "line": "⟨112⟩", "glide_plane": "{111}", "defect": "Ga in place of Au", "series": ["Substitutes for Au, and its vacancy, at the 1/2⟨110⟩ edge dislocation in Au, by defect", "Ga in place of Au at the dislocations of Au, by dislocation", "Substitutional Ga at the 1/2⟨110⟩ edge dislocation in fcc elements, by host"], "definition": "The defect's energy in the perfect crystal less that at its best place found at the core, each over the same cell without it, so that a positive value means attraction. The defect is defined by the atoms added and removed, and may take any shape.", "cell": "A periodic cell of 744 atoms, 10.0 Å long along the line, has two straight dislocations of opposite sign. Each lies 26 Å from the nearest other, and the cell was strained to cancel its mean normal stresses across the line, which leaves shear stresses of up to 0.5 GPa. Like dislocations repeat every 45 Å on a glide plane, which makes a split or spread core narrower than a lone one. One dislocation takes the defect.", "method": "Plane-wave PAW DFT in our DFT code, at 0 K, with no vibrations or spin–orbit coupling. Every run has a cutoff of 330 eV (the middle of its fade, and below the program's default for many elements), with our DFT code's larger frozen core for Au, and Gaussian smearing of 0.25 eV. PBEsol relaxed the structures, at its own lattice. The values in r²SCAN and RPBE are single points on those, scaled to each one's own volume. Each supercell's energy follows our DFT code's search for lower electronic states, magnetic ones included. The reference is a perfect supercell of 288 atoms with the same length along the line. Forces are under 0.02 eV/Å, with the atoms over 12 Å across the line from the defect held, on a 1×1×2 k-mesh that is shifted by a quarter step. Half-shifted meshes of 2×2×6 and 3×3×6 in the two cells, run from the same moments with no new search, change PBEsol's binding by +0.07 eV, which is added to each method's value. They also decide between places within 0.08 eV.", "search": "At the core the learned potential PET-MAD made 38 relaxations, from unlike sites and from random leaps. DFT relaxed 4 structures: the lowest of those and some sites picked for their strain or bonding. The perfect crystal was searched likewise, with 1 in DFT.", "known_errors": "This kind of calculation narrowly missed its check against measurements. r²SCAN gave 9 of 13 bindings within a factor of 1.5 (median error 18%), while H in Al, N in Fe, O in Ta and Ag in Al were 36 to 70% too weak. Differences between like cases had 13 of 16 signs right, but a median error of 53%, where 50% was allowed. That covers only the hosts Al, Fe, Ni, Cu, Ag, Ta and W. In a test with embedded-atom potentials, this cell bound a vacancy 16% more strongly in Al and 26% more strongly in Cu than a cell over twice as wide. In 5 DFT repeats, a line at least half as long again changed the binding by 0.015 eV (3%) on average. In 11 random cases, a search twice as wide and from another seed changed none by over 0.03 eV (3%). On nine bindings in Al, Cu, Mo and W, eight of them in smaller cells, r²SCAN in VASP differed by 0.012 eV (2%) on average, and by at most 0.035 eV (9%). On 27 in Al, Nb and Ta it differed by 0.029 eV (4%) on average, and most for Fe, whose moments differed too: by 0.12 eV (14%) in Ta, and by 0.23 eV in Nb, where our DFT code found no binding. In 58 tests of r²SCAN, PBEsol and RPBE on small cells, these settings gave forces within 0.5% of those at 600 eV with the default cores.", "doubts": ["Some of these results are doubtful; see the notes after them."], "binding_energy_eV": {"PBEsol": 0.2, "r²SCAN": 0.24, "RPBE": 0.19}, "agreement": "All find attraction. They span 0.05 eV, or 24% of their mean size.", "by_place": {"about": "PBEsol's binding at each unlike place that it relaxed, on the relaxations' mesh, plus the finer meshes' change of the best place's binding. So the other rows can be 0.1 eV off.", "columns": ["x from the core's middle (Å)", "y", "the clean site's volume (% over the crystal's)", "nearest atoms", "binding (eV)"], "rows": [[-4.2, -0.9, -1.4, "11 Au at 2.67–3.00 Å", 0.2], [-5.6, -0.8, -1.3, "11 Au at 2.67–2.99 Å", 0.19], [-4.6, 1.6, 5.3, "12 Au at 2.69–3.24 Å", 0.07], [15.3, -0.4, 0.0, "12 Au at 2.81–2.90 Å", -0.02, "between the dislocations"]]}, "structures_in_PBEsol": {"about": "Of the main states. Atoms are given in Å from the guest, with z along the line, and at the core y normal to {111}. The crystal's nearest neighbours are 2.89 Å apart. A Löwdin charge depends on its basis, and suits only a comparison of the two places.", "clean_core": {"atoms_unlike_the_crystal's_by_common_neighbour_analysis_in_5.00_ang_of_line": {"hcp": 10, "other": 9}}, "at_the_core": {"ang_from_the_core's_middle": 4.2, "side": "the extra half-plane's (compressed)", "clean_site's_Voronoi_volume_percent_over_the_crystal's": -1.4, "nearest_atoms": "11 Au at 2.67–3.00 Å", "ang_off_its_site": 0.04, "host_atoms_that_moved_over_0.3_bonds": 0, "Lowdin_charge_e": -1.1, "moment_added_to_the_cell_muB": 0.0, "atoms": ["Ga 0.00 0.00 0.00", "Au 2.66 0.05 -0.14", "Au -2.67 0.11 0.20", "Au -1.34 0.04 -2.33", "Au 1.31 0.03 2.36", "Au -0.55 2.32 1.30", "Au 0.99 2.34 -1.12", "Au 1.30 -2.38 -0.76", "Au -1.49 -2.34 -0.67", "Au 1.38 -0.01 -2.60", "Au -0.09 -2.41 1.78", "Au -1.41 0.00 2.65", "Au -2.16 2.49 -1.24", "Au 2.59 2.41 1.41", "Au 2.71 -2.41 1.71", "Au -0.09 -2.41 -3.23", "Au -2.92 -2.33 1.86"]}, "in_the_perfect_crystal": {"nearest_atoms": "12 Au at 2.86–2.87 Å", "ang_off_its_site": 0.0, "host_atoms_that_moved_over_0.3_bonds": 0, "Lowdin_charge_e": -1.08, "moment_added_to_the_cell_muB": 0.0, "atoms": ["Ga 0.00 0.00 0.00", "Au -1.43 -2.33 -0.82", "Au 1.43 2.34 0.83", "Au 2.86 0.00 0.00", "Au 0.00 2.34 -1.65", "Au -2.86 0.00 0.00", "Au 1.43 -2.34 -0.83", "Au 0.00 -2.34 1.65", "Au -1.43 2.34 0.83", "Au -1.43 0.00 -2.48", "Au 1.43 0.00 2.48", "Au -1.43 0.00 2.48", "Au 1.43 0.00 -2.48", "Au 0.00 2.36 3.34", "Au 2.89 2.36 -1.67", "Au 0.00 -2.36 -3.34", "Au -2.89 -2.36 1.67", "Au -2.90 2.36 -1.67", "Au 2.90 -2.36 1.67"]}}, "notes_on_the_results": {"doubts": ["The other methods borrow the main one's correction for the k-mesh. For this guest their difference from it changes between perfect supercells, so their bindings may be a tenth or more off."]}, "run_times": ["PBEsol relaxation of the host alone in the dipole's cell, with a search for lower electronic states, in our DFT code (744 atoms): 308 s on one H100.", "a search of a defect's sites and shapes, with the learned potential PET-MAD, 2 runs (288 to 744 atoms): 121 to 237 s each on 16 vCPUs (AMD EPYC 9755).", "PBEsol relaxation of the defect in the dipole's cell, with a search for lower electronic states, in our DFT code, 4 runs (744 atoms): 246 to 259 s each on one H100.", "PBEsol single point of the host alone in the dipole's cell, on a finer mesh, in our DFT code (744 atoms): 249 s on one H100.", "PBEsol single point of the defect in the dipole's cell, on a finer mesh, in our DFT code, 2 runs (744 atoms): 244 to 247 s each on one H100.", "r²SCAN single point of the defect in the dipole's cell, with a search for lower electronic states, in our DFT code (744 atoms): 340 s on one H100.", "r²SCAN single point of the host alone in the dipole's cell, with a search for lower electronic states, in our DFT code (744 atoms): 338 s on one H100.", "RPBE single point of the defect in the dipole's cell, with a search for lower electronic states, in our DFT code (744 atoms): 222 s on one H100.", "RPBE single point of the host alone in the dipole's cell, with a search for lower electronic states, in our DFT code (744 atoms): 200 s on one H100.", "PBEsol relaxation of the host alone in the perfect supercell, with a search for lower electronic states, in our DFT code (288 atoms): 30 s on one H100.", "PBEsol relaxation of the defect in the perfect supercell, with a search for lower electronic states, in our DFT code (288 atoms): 35 s on one H100.", "PBEsol single point of the host alone in the perfect supercell, on a finer mesh, in our DFT code (288 atoms): 30 s on one H100.", "PBEsol single point of the defect in the perfect supercell, on a finer mesh, in our DFT code (288 atoms): 33 s on one H100.", "r²SCAN single point of the defect in the perfect supercell, with a search for lower electronic states, in our DFT code (288 atoms): 44 s on one H100.", "r²SCAN single point of the host alone in the perfect supercell, with a search for lower electronic states, in our DFT code (288 atoms): 42 s on one H100.", "RPBE single point of the defect in the perfect supercell, with a search for lower electronic states, in our DFT code (288 atoms): 30 s on one H100.", "RPBE single point of the host alone in the perfect supercell, with a search for lower electronic states, in our DFT code (288 atoms): 31 s on one H100."]}